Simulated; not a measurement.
{"formula": "Rb2PdTe3O12", "space_group": "R-3m", "property": "orbital make-up of the electronic states", "method": {"name": "r²SCAN, with Löwdin's projections of the states", "program": "our DFT code", "known_error": "In our tests on 61 crystals, our DFT code and VASP agreed within 0.05 eV on a centre and 1 point on a share nine times in ten, but another choice of orbitals often changes a share by 10 to 60% of itself, and typically moves a centre by 0.1 eV, or by 0.3 for an early metal's d and 0.7 for a metal's p."}, "notes": ["Our DFT code projects the states on free atoms' orbitals, made orthogonal by Löwdin's method, and our own script averages over energy, so counts and shares are approximate.", "A shell's centre is the mean energy of the middle 80% of its filled states, over all its element's atoms, and its marks are the means around their 10% and 90% points. Its count includes its share of the bonds, so a formally empty shell has one too.", "What a shell has below the lowest energy that is counted, as in the 2s bands of N, O and F, is left out, so its count can be short.", "Energies are from the valence-band top, and states are counted down to −12 eV, or −17 for Rb 4p and Te 5s. A shell may have gaps between its marks, so its centre is a mean and needn't be a level. Weight in a distant band can pull a mark far out, and the centre too.", "The shares of the highest filled and the lowest empty state are means over any states that are degenerate with them. Those within 0.3 eV can differ, since a flatter band nearby can outweigh that state.", "The rest of the states lies in shells that aren't named, such as most elements' outer s, or in no orbital, as between the atoms. Most metals' empty p shells aren't projected on, so their neighbours' counts and shares take in part of that weight.", "These states are calculated without spin–orbit coupling, which would split Rb 4p and Te 5p.", "The remaining notes are on the crystal's structure and ground state.", "In our tests on compounds of Rh, Ir, Pd, Pt or Au with oxygen or a halogen, the gap in r²SCAN was typically 30 to 50% narrower than HSE06's, which may itself be too wide."], "values": {"filled_shells": {"Rb 4p": {"electrons_per_atom": 6.0, "centre_eV": -8.72, "lower_mark_eV": -8.8, "upper_mark_eV": -8.6}, "Pd 4d": {"electrons_per_atom": 7.8, "centre_eV": -3.67, "lower_mark_eV": -6.5, "upper_mark_eV": -0.5}, "Te 5s": {"electrons_per_atom": 0.7, "centre_eV": -10.27, "lower_mark_eV": -11.7, "upper_mark_eV": -5.5}, "Te 5p": {"electrons_per_atom": 1.3, "centre_eV": -6.22, "lower_mark_eV": -9.0, "upper_mark_eV": -3.0}, "O 2p": {"electrons_per_atom": 5.0, "centre_eV": -2.93, "lower_mark_eV": -7.0, "upper_mark_eV": -0.8}}, "shares_within_0.3_eV_of_the_valence_band_top_percent": {"O 2p": 75, "Pd 4d": 22, "the rest": 2}, "shares_within_0.3_eV_of_the_conduction_band_bottom_percent": {"O 2p": 44, "Pd 4d": 34, "Te 5s": 7, "Te 5p": 3, "the rest": 11}, "shares_of_the_highest_filled_state_percent": {"O 2p": 74, "Pd 4d": 24, "the rest": 2}, "shares_of_the_lowest_empty_state_percent": {"O 2p": 43, "Pd 4d": 33, "Te 5s": 8, "Te 5p": 3, "the rest": 12}}, "structure": {"cell": {"a": 7.22, "c": 17.146}, "sites": [["Rb", "6c", 0, 0, 0.3738], ["Pd", "3a", 0, 0, 0], ["Te", "9d", 0.5, 0, 0.5], ["O", "18h", 0.1309, 0.8691, 0.19], ["O", "18h", 0.137, 0.863, 0.9412]], "relaxed_in": "r²SCAN", "starting_structure": "a guess, made by putting other elements into another crystal's structure, and relaxing or resizing it with learned potentials"}, "ground_state": {"method": "r²SCAN", "program": "our DFT code", "energy_above_hull_meV_per_atom": 0, "magnetic_order": "none"}, "notes_on_the_results": {"notes": ["The highest energy at which Rb 4p holds most of the states is −8.54 eV, with no empty range between that and the next filled states."]}, "run_times": {"this_property": ["Our DFT code, r²SCAN single point with density of states (18 atoms, 5×5×5 k-mesh, 10×10×10 k-mesh for the density of states): 28 s on 16 vCPUs (Intel Xeon)."]}}